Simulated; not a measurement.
{"material": "Pn-3m SiC₂N₄(110) on F-43m ErAuSn(110)", "family": "junctions of semiconductors and insulators", "design": {"substrate": "ErAuSn", "film": "SiC2N4", "fit": 1}, "method": "One abrupt interface between two stoichiometric slabs in vacuum, at 0 K, with the film strained to the substrate. Indices are on the axes of each space group's standard setting. Each crystal was relaxed beforehand in r²SCAN+rVV10 in VASP. The learned potential PET-MAD ranked its faces and endings, and with D3 chose the arrangement, and but for magnetic metals and some other magnets set the film's thinning and inner displacements and each slab's far face, which DFT holds as they are. r²SCAN+rVV10 in our DFT code (PAW, 480 eV, dipole correction) relaxed up to 6 Å on each side of the interface, and the same atoms of each slab alone, for up to three pairs of endings. The values are those of the pair with the highest work of separation less the cost of its two cuts, which is the potential's less what the bare slabs gain in DFT. Band edges are those of the unstrained bulk crystals in HSE06, plus any spin–orbit shift from r²SCAN in VASP, lined up by the atoms' potentials in each slab's middle, and followed to the interface along any field there.", "check_against_measurements": {"summary": "The valence offsets were compared with published measurements on 103 pairs, whatever face was measured, and the conduction offsets on 40, many of them derived from measured gaps. They were 0.91 and 0.93 eV off (root mean square). Half of the valence offsets were within 0.38 eV, but 19 missed by over 1 eV, and the worst by 3.9 eV. Sorted afterwards, those with a face that is said to be made neutral by a partly filled plane, or with a warning of a field, did no better than predicting no change, and those with a gap of over 6 eV were about 1.2 eV off. The work and the dipole are unchecked. About a fifth of the library was added after this comparison: most of its magnets, ordered alloys and semimetals, every crystal of over 24 atoms, and those with Pr, Nd or a noble gas.", "properties": {"valence offset": {"bar": "missed, with a mean error in a change of 0.92 eV, against a bar of 0.35 and 1.76 for predicting no change", "least_change_taken_as_resolved": "0.95 eV"}, "conduction offset": {"bar": "missed, with a mean error in a change of 0.70 eV, against a bar of 0.35 and 1.42 for predicting no change", "least_change_taken_as_resolved": "0.95 eV"}}}, "known_limit": "Where our DFT code holds a lanthanide's 4f shell in the core, it uses pslibrary's PAW files with an added f projector. That projector was set by agreement with VASP, so a repeat in VASP isn't wholly independent.", "warnings": ["The 4f electrons of Er are held in the core, as for a trivalent atom, by pslibrary's PAW files with an added f projector that was set by agreement with VASP.", "Nothing tests how far the two crystals would react in time, or whether this interface could be grown. Other faces, endings or oxygen contents can give very different values."], "caution": "Some of these results are doubtful; see the notes after them.", "substrate": {"formula": "ErAuSn", "space_group": "F-43m", "lattice_lengths_A": [6.618, 6.618, 6.618], "face": "(110)", "cells_in_the_ending": 1, "outer_planes_before_relaxing": "ErAuSn, ErAuSn at 2.3 Å", "on_the_relaxed_bare_face": "each element's outermost atom lies at a depth of 0.0 Å for Sn, 0.2 Å for Er and 0.3 Å for Au", "hse06_gap_eV": 0.03, "r2scan_rvv10_gap_without_spin_orbit_coupling_eV": 0.1, "spin_orbit_coupling_included": true, "bare_ionisation_energy_eV": 3.98, "bare_electron_affinity_eV": 3.95}, "film": {"formula": "SiC2N4", "space_group": "Pn-3m", "lattice_lengths_A": [6.639, 6.639, 6.639], "face": "(110)", "cells_in_the_ending": 1, "outer_planes_before_relaxing": "N, C at 1.0 Å, N at 2.0 Å (the cut goes through a plane of N₂, and leaves it partly filled, with N)", "on_the_relaxed_bare_face": "each element's outermost atom lies at a depth of 0.0 Å for N, 0.0 Å for C and 0.7 Å for Si", "note": "The lattice lengths are the unstrained crystal's, and the bare levels the strained film's.", "hse06_gap_eV": 5.56, "r2scan_rvv10_gap_without_spin_orbit_coupling_eV": 4.79, "spin_orbit_coupling_included": false, "bare_ionisation_energy_eV": 7.12, "bare_electron_affinity_eV": 1.56}, "fit": "1 cell of SiC₂N₄(110) on 2 of ErAuSn(110), with [001] along [001], in 61.9 Å² and 116 atoms; the film is strained by −0.3% and −0.3% in the plane and +1.0% along its normal", "values": {"valence_offset_eV": -2.99, "conduction_offset_eV": 2.54, "work_of_separation_J_per_m2": 1.15, "shortest_distance_across_A": 2.25, "interface_dipole_eV": 0.15, "alignment": "straddling (type I), with the lower conduction edge in ErAuSn and the higher valence edge in ErAuSn"}, "standard_errors": {"valence_offset_eV": 0.08, "conduction_offset_eV": 0.08, "interface_dipole_eV": 0.08}, "definitions": {"valence_offset_eV": "The film's valence edge less the substrate's.", "conduction_offset_eV": "The film's conduction edge less the substrate's.", "work_of_separation_J_per_m2": "The energy to part the interface into two relaxed slabs, with the film still strained.", "shortest_distance_across_A": "The shortest distance between an atom of the substrate and one of the film.", "interface_dipole_eV": "How far joining raises the film's levels against the substrate's, from where a common vacuum level puts them.", "standard_errors": "Rough allowances for tied endings, a field in a slab, charge in r²SCAN's bands or a semimetal's gap on the k-mesh. They aren't statistical, and leave out the method's own error."}, "search": ["the learned potential PET-MAD, with D3's dispersion, relaxed 32 placings, and has a work of separation of 0.88 J/m² for this one", "ErAuSn ends, before relaxing and in one cell of its face, in ErAuSn, ErAuSn at 2.3 Å", "SiC₂N₄ ends, before relaxing and in one cell of its face, in N, C at 1.0 Å, N at 2.0 Å (the cut goes through a plane of N₂, and leaves it partly filled, with N)", "the potential has no spin, and was given Y in place of Er"], "other_endings": [], "bonding": "shortest distance across 2.25 Å (N–Er, the film's atom first); contacts within 1.17 times their covalent radii and 0.7 Å of both atoms' shortest: N–Er 3.2 per nm² at 2.25–2.36 Å, Si–Sn 1.6 per nm² at 2.64 Å, C–Er 1.6 per nm² at 2.83 Å", "structure": {"cell_A": [[0.0, 6.618, 0.0], [-9.359, 0.0, 0.0], [0.0, 0.0, 56.0]], "symbols": "Er Au Sn Er Au Sn Er Au Sn Er Au Sn Er Au Sn Er Au Sn Er Au Sn Er Au Sn Er Au Sn Er Au Sn Er Au Sn Er Au Sn Er Au Sn Er Au Sn Er Au Sn Er Au Sn Er Au Sn Er Au Sn Er Au Sn Er Au Sn N C N Si Si C C N N N N N N C C N N Si Si C C N N N N N N C C N N Si Si C C N N N N N N C C N N Si Si C C N N N N N C N", "substrate_atoms": 60, "positions_from_the_learned_potential_A": [[-2.34, 3.33, 7.62], [-4.68, 1.53, 7.6], [-2.34, 6.57, 7.41], [-4.68, 0.03, 9.95], [-2.34, 4.99, 9.98], [-4.68, 3.33, 9.96], [-2.34, 3.31, 12.35], [-4.68, 1.65, 12.35], [-2.34, 0.0, 12.35], [-4.68, 0.0, 14.69], [-2.34, 4.96, 14.69], [-4.68, 3.31, 14.69], [-2.34, 3.31, 17.03], [-4.68, 1.65, 17.03], [-2.34, 0.0, 17.03], [-4.68, 0.0, 19.37], [-2.34, 4.96, 19.37], [-4.68, 3.31, 19.37], [-2.34, 3.31, 21.71], [-4.68, 1.65, 21.71], [-2.34, 0.0, 21.71], [-4.68, 0.0, 24.05], [-2.34, 4.96, 24.05], [-4.68, 3.31, 24.05], [-2.34, 3.4, 26.52], [-4.67, 1.69, 26.44], [-2.34, 0.05, 26.3], [-4.34, 6.43, 28.67], [-2.36, 3.9, 29.26], [-4.91, 3.05, 29.04], [-7.02, 3.33, 7.62], [-0.0, 1.53, 7.6], [-7.02, 6.57, 7.41], [-9.36, 0.03, 9.95], [-7.02, 4.99, 9.98], [-0.0, 3.33, 9.96], [-7.02, 3.31, 12.35], [0.0, 1.65, 12.35], [-7.02, 0.0, 12.35], [-9.36, 0.0, 14.69], [-7.02, 4.96, 14.69], [-9.36, 3.31, 14.69], [-7.02, 3.31, 17.03], [-9.36, 1.65, 17.03], [-7.02, 0.0, 17.03], [-9.36, 0.0, 19.37], [-7.02, 4.96, 19.37], [-9.36, 3.31, 19.37], [-7.02, 3.31, 21.71], [-9.36, 1.65, 21.71], [-7.02, 0.0, 21.71], [-9.36, 0.0, 24.05], [-7.02, 4.96, 24.05], [-9.36, 3.31, 24.05], [-7.01, 3.32, 26.42], [-9.35, 1.64, 26.49], [-7.01, 0.03, 26.47], [-0.36, 6.36, 28.71], [-6.95, 4.93, 28.68], [-9.09, 3.13, 29.08], [-7.76, 1.02, 48.59], [-8.06, 0.54, 47.54], [-8.39, 0.05, 46.43], [-8.4, 5.65, 45.18], [-3.71, 3.05, 44.46], [-5.79, 4.43, 45.14], [-1.18, 3.75, 44.88], [-4.57, 4.19, 45.27], [-6.92, 4.72, 45.04], [-2.08, 2.98, 44.49], [-0.27, 4.42, 45.2], [-4.52, 1.89, 43.59], [-8.67, 6.34, 43.66], [-4.01, 1.05, 42.84], [-8.41, 0.61, 42.89], [-3.57, 0.24, 42.11], [-8.12, 1.47, 42.1], [-3.53, 5.85, 40.76], [-8.19, 2.49, 40.77], [-1.18, 4.17, 40.77], [-5.86, 4.17, 40.76], [-0.18, 3.51, 40.8], [-2.18, 4.83, 40.75], [-6.8, 3.42, 40.76], [-4.92, 4.91, 40.77], [-8.16, 1.49, 39.42], [-3.6, 0.25, 39.42], [-8.2, 0.86, 38.39], [-3.52, 0.85, 38.39], [-8.25, 0.24, 37.36], [-3.44, 1.47, 37.36], [-8.21, 5.85, 36.02], [-3.51, 2.49, 36.03], [-5.86, 4.17, 36.03], [-1.18, 4.17, 36.02], [-4.86, 3.51, 36.06], [-6.85, 4.83, 36.01], [-2.12, 3.42, 36.02], [-0.24, 4.91, 36.03], [-3.58, 1.57, 34.59], [-8.24, 0.08, 34.55], [-3.87, 0.39, 34.48], [-8.36, 0.66, 33.51], [-4.14, 5.83, 34.34], [-8.45, 1.15, 32.4], [-4.31, 5.27, 32.74], [-9.06, 2.59, 31.75], [-2.28, 3.39, 32.4], [-6.97, 4.35, 32.33], [-1.25, 2.79, 32.39], [-3.39, 3.88, 32.44], [-8.07, 3.85, 32.34], [-5.94, 4.99, 32.39], [-3.76, 6.58, 31.76], [-2.91, 0.12, 30.89], [-2.22, 0.29, 29.9]], "relaxed_positions_A": [[-2.34, 3.33, 7.62], [-4.68, 1.53, 7.6], [-2.34, 6.57, 7.41], [-4.68, 0.03, 9.95], [-2.34, 4.99, 9.98], [-4.68, 3.33, 9.96], [-2.34, 3.31, 12.35], [-4.68, 1.65, 12.35], [-2.34, 0.0, 12.35], [-4.68, 0.0, 14.69], [-2.34, 4.96, 14.69], [-4.68, 3.31, 14.69], [-2.34, 3.31, 17.03], [-4.68, 1.65, 17.03], [-2.34, 0.0, 17.03], [-4.68, 0.0, 19.37], [-2.34, 4.96, 19.37], [-4.68, 3.31, 19.37], [-2.34, 3.31, 21.71], [-4.68, 1.65, 21.71], [-2.34, 0.0, 21.71], [-4.68, 0.0, 24.05], [-2.34, 4.96, 24.05], [-4.68, 3.31, 24.05], [-2.36, 3.22, 26.34], [-4.69, 1.6, 26.37], [-2.34, -0.03, 26.42], [-4.66, 6.56, 28.78], [-2.35, 4.71, 28.53], [-4.73, 3.19, 28.83], [-7.02, 3.33, 7.62], [-0.0, 1.53, 7.6], [-7.02, 6.57, 7.41], [-9.36, 0.03, 9.95], [-7.02, 4.99, 9.98], [-0.0, 3.33, 9.96], [-7.02, 3.31, 12.35], [0.0, 1.65, 12.35], [-7.02, 0.0, 12.35], [-9.36, 0.0, 14.69], [-7.02, 4.96, 14.69], [-9.36, 3.31, 14.69], [-7.02, 3.31, 17.03], [-9.36, 1.65, 17.03], [-7.02, 0.0, 17.03], [-9.36, 0.0, 19.37], [-7.02, 4.96, 19.37], [-9.36, 3.31, 19.37], [-7.02, 3.31, 21.71], [-9.36, 1.65, 21.71], [-7.02, 0.0, 21.71], [-9.36, 0.0, 24.05], [-7.02, 4.96, 24.05], [-9.36, 3.31, 24.05], [-7.0, 3.27, 26.38], [-9.35, 1.59, 26.44], [-7.02, 0.02, 26.41], [-0.04, 6.57, 28.83], [-6.97, 4.91, 28.58], [-9.29, 3.33, 28.78], [-7.87, 1.36, 48.19], [-8.17, 0.88, 47.15], [-8.5, 0.39, 46.03], [-8.51, 6.0, 44.79], [-3.82, 3.4, 44.06], [-5.9, 4.78, 44.75], [-1.29, 4.09, 44.49], [-4.68, 4.54, 44.87], [-7.03, 5.06, 44.64], [-2.19, 3.32, 44.1], [-0.38, 4.76, 44.81], [-4.64, 2.23, 43.2], [-8.79, 6.69, 43.27], [-4.12, 1.4, 42.45], [-8.52, 0.96, 42.5], [-3.68, 0.58, 41.71], [-8.23, 1.81, 41.71], [-3.64, 6.2, 40.37], [-8.3, 2.83, 40.37], [-1.29, 4.51, 40.38], [-5.97, 4.51, 40.37], [-0.29, 3.85, 40.41], [-2.29, 5.18, 40.36], [-6.91, 3.76, 40.36], [-5.03, 5.26, 40.38], [-8.27, 1.83, 39.02], [-3.71, 0.59, 39.03], [-8.31, 1.21, 38.0], [-3.63, 1.19, 38.0], [-8.36, 0.58, 36.97], [-3.55, 1.81, 36.97], [-8.32, 6.2, 35.63], [-3.62, 2.83, 35.63], [-5.97, 4.51, 35.64], [-1.29, 4.51, 35.63], [-4.97, 3.85, 35.66], [-6.97, 5.18, 35.62], [-2.23, 3.76, 35.62], [-0.35, 5.26, 35.64], [-3.67, 1.82, 34.29], [-8.25, 0.51, 34.22], [-3.88, 0.66, 34.02], [-8.4, 0.83, 33.07], [-4.06, 6.12, 33.74], [-8.5, 1.18, 31.9], [-4.38, 5.35, 32.26], [-9.13, 2.7, 31.33], [-2.35, 3.48, 32.13], [-7.03, 4.44, 32.05], [-1.27, 2.94, 32.13], [-3.47, 3.94, 32.19], [-8.1, 3.88, 32.06], [-6.02, 5.1, 32.08], [-3.9, 6.45, 31.0], [-2.67, 0.07, 30.78], [-1.55, 0.29, 30.47]], "largest_force_eV_per_A": 0.039}, "notes_on_the_results": {"warnings": ["r²SCAN all but closes ErAuSn's gap, so its edges are less sure.", "The slab of SiC₂N₄ carries a field, by which its levels are put 0.54 eV higher at the interface than in its middle. The values are less sure for that.", "Alone, the slab of SiC₂N₄ has states deep in its gap, as a face that isn't fully reconstructed does. Its bare levels, the dipole and the work may therefore be far from a real surface's, and so may the line-up where the crystals hardly bond.", "The joined cell has rearranged, moving an atom of N in SiC₂N₄ by 3.9 Å, and another search could end elsewhere.", "Alone, the slab of SiC₂N₄ has rearranged, moving an atom of N by 4.0 Å, much as in the joined cell. Its bare levels are that slab's, and the work is measured against it.", "In the joined cell, through much of the slab of SiC₂N₄, some distances between neighbours have changed by about 0.9 Å beyond any strain, so it may no longer have the structure that is named."]}, "run_times": ["structure search with the learned potential PET-MAD and D3 (116 atoms): 394 s on 16 vCPUs (AMD EPYC).", "r²SCAN+rVV10 potentials and edges of a bulk crystal in our DFT code, 2 runs (3 to 14 atoms): 5 to 11 s each on 16 vCPUs (AMD EPYC).", "HSE06 band edges of a bulk crystal in our DFT code (3 atoms): 78 s on 16 vCPUs (Intel Xeon).", "HSE06 band edges of a bulk crystal in our DFT code (14 atoms): 7 s on 16 vCPUs (AMD EPYC).", "r²SCAN+rVV10 relaxation of a slab in our DFT code, 3 runs (56 to 116 atoms): 81 to 715 s each on 16 vCPUs (AMD EPYC).", "r²SCAN+rVV10 single point of a slab in our DFT code, 3 runs (56 to 116 atoms): 16 to 142 s each on 16 vCPUs (AMD EPYC)."]}